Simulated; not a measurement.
{"subject": "Diffusion of H along the coincidence interface of Mo(110) with TiN(001)", "series": ["Solutes and the host's own atoms diffusing along the coincidence interface of Mo(110) with TiN(001), in which the moving element changes", "Diffusion of H along interfaces of Mo (bcc), in which the liner or cap changes"], "method": "Plane-wave PAW r²SCAN, at a cutoff of 510 eV, with no spin–orbit coupling, zero-point energy, tunnelling or entropy. The periodic cell has 150 sites and one defect, 8.2 Å from its images. Its size is fixed, as are the atoms at its second interface, 13.4 Å away through the Mo and 8.8 Å on the other side. The perfect crystal's cell has 128 sites, and meshes that are about as dense. A learned potential proposed the defect's forms and the hops between them, some of several atoms at once, from 4.5 Å into the Mo, where heights are negative, to 1.0 Å beyond the interface. The guest wasn't tried on the sites of the TiN or inside that, where it may lie lower. An optimiser of ours then relaxed on r²SCAN's forces the forms that might be lowest, and the forms and saddles of the lowest routes, aiming at 0.03 eV/Å, on 5 k-points and with a Gaussian smearing of 0.25 eV. Those runs had no spin. Hops in which atoms pass from site to site in a ring round the cell were left out. Each relaxed hop was traced from end to end, in steps that move no atom by more than about 0.7 Å, so a short one may have no points but its ends and its top. No frequencies were calculated. Each energy is a single point on 30 k-points, with a search for lower electronic states, extrapolated from a smearing of 0.15 eV. There the program solves a few k-points and interpolates to the rest, and the search's trials take a coarser mesh. The other methods are such single points on r²SCAN's deciding structures, on 30 k-points, scaled to their own volume of Mo: PBEsol (480 eV, lengths × 0.9932) and RPBE (480 eV, lengths × 1.008). Lengths, charges and moments are r²SCAN's. A route is a chain of hops that carries H on without end, at least partly along the named direction, and its migration barrier is its highest point over that defect's lowest form. Each activation energy counts from the lowest state in its own cell, so where the interface binds the mover it can have a higher one than the crystal and still carry more. An activation energy adds the cost of forming that defect from the lowest state of H in the same cell, with the host's atoms taken from or given to the perfect crystal. H was made to travel only as an interstitial.", "known_errors": "In random cases without a gap, a second search, twice as hard and on another potential, changed the easiest direction's value by 0.03 eV on average (2% of the mean value), and by over 0.1 eV in 4 of 32, and the other direction's by 0.02 eV on average (1% of the mean value), and by over 0.1 eV in 3 of 32. In tests, mostly of metals' grain boundaries, a new search in a cell of about twice the area changed the easiest direction's value by 0.15 eV on average (8% of the mean value), and by over 0.1 eV in 7 of 12, and the other direction's by 0.13 eV on average (6% of the mean value), and by over 0.1 eV in 3 of 11. One ordered boundary or interface at 0 K isn't a real one, which is more disordered and has many routes.", "lab_check": "This sort missed its lab check, of activation energies along wires' interfaces. Differences between liners or caps were off by 0.39 eV, or 128% of their measured size. Real liners and caps are often amorphous, and ours are crystals.", "clean_interface": {"method": "r²SCAN", "surface_cells_of_wire_and_partner": [12, 10], "angle_between_their_shortest_lattice_vectors_deg": 26.2, "wire_strain_percent": 0, "partner_principal_strains_percent": [-1.9, -4.1], "wire_thickness_A": 13.4, "partner_thickness_A": 8.8, "wire_atoms_in_a_full_layer": 12, "wire_atoms_added_at_the_interface": -2, "wires_outer_layers": [{"atoms": 10, "spacing_from_the_partners_first_layer_A": 2.15}], "pairs_across_the_interface": {"Mo-N": {"shortest_A": 2.19, "within_2.7_A": {"pairs_per_nm2": 11.9, "mean_A": 2.21}}, "Mo-Ti": {"shortest_A": 2.7, "within_3.77_A": {"pairs_per_nm2": 47.5, "mean_A": 2.96}}}, "work_of_parting_one_layer_within_the_wire_J_m2": 5.0, "found_by": "learned potentials' searches over translations and the number of the wire's atoms, with the lowest forms relaxed in r²SCAN. The orientation and termination were chosen, and the interface was kept sharp."}, "in_the_perfect_crystal": [{"defect": "H on a site", "searched": {"PET-MAD": {"starts": 5, "forms": 1}, "r²SCAN": {"forms": 1}}, "forms": [{"form": "A", "H": {"neighbours_A": {"Mo": [1.88, 2.21, 2.23, 2.26, 2.28]}, "next_atom_beyond_those_A": 3.34, "Voronoi_volume_A3": 13.6, "from_the_nearest_Mo_site_A": 1.26, "Bader_charge_e": -0.41}, "over_the_lowest_form_eV": {"r²SCAN": 0.0}}], "lowest_form_over_the_lowest_state_of_H_here_eV": {"r²SCAN": 2.03, "PBEsol": 1.92, "RPBE": 1.8}}, {"defect": "H as an interstitial", "searched": {"PET-MAD": {"starts": 18, "forms": 1, "paths": 12}, "r²SCAN": {"forms": 1, "paths": 2, "further_tops_looked_at": 1}}, "forms": [{"form": "A", "H": {"neighbours_A": {"Mo": [1.83, 1.83, 1.83, 1.83]}, "next_atom_beyond_those_A": 2.85, "Voronoi_volume_A3": 8.8, "Bader_charge_e": -0.56}, "over_the_lowest_form_eV": {"r²SCAN": 0.0}}], "lowest_form_over_the_lowest_state_of_H_here_eV": {"r²SCAN": 0.0, "PBEsol": 0.0, "RPBE": 0.0}, "main_hops": [{"hop": 1, "between_forms": ["A", "A"], "atoms_that_move_A": [["H", 1.11]], "H_at_the_top": {"neighbours_A": {"Mo": [1.77, 1.77, 1.82]}, "next_atom_beyond_those_A": 2.28, "Voronoi_volume_A3": 8.8, "Bader_charge_e": -0.54}, "top_over_its_two_ends_eV": {"r²SCAN": [0.17, 0.17]}, "top_over_the_lowest_form_eV": {"r²SCAN": 0.17}}], "lowest_route_in_any_direction": {"hops_in_a_repeat": 3, "repeat_A": 2.74, "highest_hop": 1, "migration_barrier_eV": {"r²SCAN": 0.17, "PBEsol": 0.16, "RPBE": 0.16}}}], "at_the_interface": [{"defect": "H on a site", "searched": {"PET-MAD": {"starts": 27, "forms": 13}, "r²SCAN": {"forms": 5}}, "forms": [{"form": "A", "H": {"height_A": -2.18, "neighbours_A": {"Mo": [1.92, 1.95, 2.03]}, "next_atom_beyond_those_A": 3.09, "Voronoi_volume_A3": 15.7, "from_the_nearest_Mo_site_A": 1.13, "Bader_charge_e": -0.47}, "over_the_lowest_form_eV": {"r²SCAN": 0.0}}], "lowest_form_over_the_lowest_state_of_H_here_eV": {"r²SCAN": 1.43, "PBEsol": 1.58, "RPBE": 1.19}}, {"defect": "H as an interstitial", "searched": {"PET-MAD": {"starts": 192, "forms": 54, "paths": 570}, "r²SCAN": {"forms": 9, "paths": 8, "further_tops_looked_at": 13}}, "forms": [{"form": "A", "H": {"height_A": -1.02, "neighbours_A": {"Ti": [1.96], "Mo": [1.99, 2.11, 2.13]}, "next_atom_beyond_those_A": 2.66, "Voronoi_volume_A3": 10.7, "Bader_charge_e": -0.52}, "over_the_lowest_form_eV": {"r²SCAN": 0.0}}, {"form": "B", "H": {"height_A": -1.03, "neighbours_A": {"Mo": [1.96, 2.04, 2.13], "Ti": [2.04]}, "next_atom_beyond_those_A": 2.42, "Voronoi_volume_A3": 10.6, "Bader_charge_e": -0.54}, "over_the_lowest_form_eV": {"r²SCAN": 0.0}}, {"form": "C", "H": {"height_A": -0.96, "neighbours_A": {"Ti": [1.96], "Mo": [1.97, 2.0, 2.16]}, "next_atom_beyond_those_A": 2.67, "Voronoi_volume_A3": 10.5, "Bader_charge_e": -0.54}, "over_the_lowest_form_eV": {"r²SCAN": 0.05}}, {"form": "D", "H": {"height_A": -0.92, "neighbours_A": {"Mo": [1.95, 1.97, 1.99], "Ti": [2.0]}, "next_atom_beyond_those_A": 2.52, "Voronoi_volume_A3": 10.1, "Bader_charge_e": -0.55}, "over_the_lowest_form_eV": {"r²SCAN": 0.19}}, {"form": "E", "H": {"height_A": -0.86, "neighbours_A": {"Ti": [1.94], "Mo": [1.95, 1.96, 1.97]}, "next_atom_beyond_those_A": 2.61, "Voronoi_volume_A3": 10.0, "Bader_charge_e": -0.55}, "over_the_lowest_form_eV": {"r²SCAN": 0.23}}], "lowest_form_over_the_lowest_state_of_H_here_eV": {"r²SCAN": 0.0, "PBEsol": 0.0, "RPBE": 0.0}, "main_hops": [{"hop": 1, "between_forms": ["A", "B"], "atoms_that_move_A": [["H", 2.25]], "H_at_the_top": {"height_A": -1.42, "neighbours_A": {"Mo": [1.88, 1.88, 1.89]}, "next_atom_beyond_those_A": 2.73, "Voronoi_volume_A3": 12.4, "Bader_charge_e": -0.48}, "top_over_its_two_ends_eV": {"r²SCAN": [0.15, 0.15]}, "top_over_the_lowest_form_eV": {"r²SCAN": 0.15}}, {"hop": 2, "between_forms": ["E", "D"], "atoms_that_move_A": [["H", 0.87]], "H_at_the_top": {"height_A": -0.88, "neighbours_A": {"Ti": [1.92], "Mo": [1.95, 1.96]}, "next_atom_beyond_those_A": 2.28, "Voronoi_volume_A3": 10.1, "Bader_charge_e": -0.55}, "top_over_its_two_ends_eV": {"r²SCAN": [0.04, 0.08]}, "top_over_the_lowest_form_eV": {"r²SCAN": 0.27}}, {"hop": 3, "between_forms": ["E", "D"], "atoms_that_move_A": [["H", 2.87]], "H_at_the_top": {"height_A": -2.03, "neighbours_A": {"Mo": [1.88, 1.88, 1.93, 1.94]}, "next_atom_beyond_those_A": 2.83, "Voronoi_volume_A3": 10.0, "Bader_charge_e": -0.47}, "top_over_its_two_ends_eV": {"r²SCAN": [0.23, 0.28]}, "top_over_the_lowest_form_eV": {"r²SCAN": 0.47}}, {"hop": 4, "between_forms": ["C", "D"], "atoms_that_move_A": [["H", 2.37]], "H_at_the_top": {"height_A": -1.6, "neighbours_A": {"Mo": [1.8, 1.82, 1.84]}, "next_atom_beyond_those_A": 2.77, "Voronoi_volume_A3": 11.7, "Bader_charge_e": -0.48}, "top_over_its_two_ends_eV": {"r²SCAN": [0.52, 0.38]}, "top_over_the_lowest_form_eV": {"r²SCAN": 0.57}}], "lowest_route_along_[-111]": {"hops_in_a_repeat": 9, "repeat_A": {"[-111]": 10.0, "[1-12]": 10.29}, "highest_hop": 4, "migration_barrier_eV": {"r²SCAN": 0.57, "PBEsol": 0.59, "RPBE": 0.51}}, "lowest_route_along_[1-12]": {"hops_in_a_repeat": 9, "repeat_A": {"[-111]": 10.0, "[1-12]": 10.29}, "highest_hop": 4, "migration_barrier_eV": {"r²SCAN": 0.57, "PBEsol": 0.59, "RPBE": 0.51}}}], "result": {"in the perfect crystal": {"carried_in_r²SCAN_by": "H as an interstitial", "activation_energy_eV": {"r²SCAN": 0.17, "PBEsol": 0.16, "RPBE": 0.16}}, "along [-111]": {"carried_in_r²SCAN_by": "H as an interstitial", "activation_energy_eV": {"r²SCAN": 0.57, "PBEsol": 0.59, "RPBE": 0.51}}, "along [1-12]": {"carried_in_r²SCAN_by": "H as an interstitial", "activation_energy_eV": {"r²SCAN": 0.57, "PBEsol": 0.59, "RPBE": 0.51}}, "segregation_energy_eV_negative_if_bound": {"r²SCAN": -0.94, "PBEsol": -1.02, "RPBE": -0.89}, "easiest_top_over_the_lowest_state_in_the_perfect_crystal_eV": {"r²SCAN": -0.37, "PBEsol": -0.43, "RPBE": -0.38}, "easiest_direction_less_the_perfect_crystal_eV": {"r²SCAN": 0.4, "PBEsol": 0.43, "RPBE": 0.35}, "agreement": "The methods agree on the sign. In r²SCAN, PBEsol and RPBE the activation energy is higher along the interface. They span 0.08 eV, or 19% of the largest.", "with_the_segregation_energy_counted": {"about": "That difference plus the segregation energy is the change in the activation energy of the flux of H, while it's dilute and in equilibrium with the perfect crystal. A strongly bound one soon fills its sites, and then gains less.", "easiest_direction_less_the_perfect_crystal_eV": {"r²SCAN": -0.54, "PBEsol": -0.6, "RPBE": -0.54}, "agreement": "The methods agree on the sign. In r²SCAN, PBEsol and RPBE that flux has a lower activation energy along the interface. They span 0.06 eV, or 10% of the largest."}, "log10_rates": {"about": "The common logarithm of (kT/h) exp(−E/kT), per second, with that activation energy as E. The prefactor is assumed, and entropies and correlation are left out, so it may be off by a few powers of ten.", "at_100_C": {"easiest direction": {"r²SCAN": 5.2, "PBEsol": 4.9, "RPBE": 6.0, "spread": 1.1}, "perfect crystal": {"r²SCAN": 10.6, "PBEsol": 10.7, "RPBE": 10.7, "spread": 0.1}}, "at_400_C": {"easiest direction": {"r²SCAN": 8.9, "PBEsol": 8.7, "RPBE": 9.3, "spread": 0.6}, "perfect crystal": {"r²SCAN": 11.9, "PBEsol": 11.9, "RPBE": 11.9, "spread": 0.0}}}}, "structures": {"of": "H as an interstitial, at the interface, relaxed in r²SCAN", "cell_A": [[8.1857, 0.0, 0.0], [1.819, 10.29, 0.0], [0.0, 0.0, 22.2019]], "interface_at_z_A": 11.1, "symbols": "Mo Mo Mo Mo Mo Mo Mo Mo Mo Mo Mo Mo Ti N Ti N Ti N Ti N Ti N Ti N Ti N Ti N Ti N Ti N Mo Mo Mo Mo Mo Mo Mo Mo Mo Mo Mo Mo Mo Mo Mo Mo Mo Mo Mo Mo Mo Mo Mo Mo Mo Mo Mo Mo Mo Mo Mo Mo Mo Mo Mo Mo Mo Mo Mo Mo Mo Mo Mo Mo Mo Mo Mo Mo Mo Mo Mo Mo Mo Mo Mo Mo Mo Mo Ti N Ti N Ti N Ti N Ti N Ti N Ti N Ti N Ti N Ti N Ti N Ti N Ti N Ti N Ti N Ti N Ti N Ti N Ti N Ti N Ti N Ti N Ti N Ti N Ti N Ti N Ti N Ti N Ti N Ti N H", "lowest_form_A": [[7.68, 1.22, 21.23], [2.3, 1.41, 21.02], [1.3, 3.85, 21.28], [8.7, 6.45, 21.28], [5.03, 1.29, 21.18], [4.08, 3.93, 20.91], [3.11, 6.45, 21.2], [2.32, 9.08, 21.23], [6.89, 3.86, 21.2], [5.91, 6.38, 20.91], [4.97, 9.02, 21.18], [7.7, 8.9, 21.02], [1.99, 4.15, 18.68], [8.09, 4.12, 18.71], [8.17, 2.11, 18.73], [6.09, 2.06, 18.51], [6.17, 0.06, 18.63], [4.09, 0.01, 18.45], [1.83, 8.19, 18.73], [7.98, 8.29, 18.67], [8.01, 6.15, 18.68], [5.99, 6.21, 18.71], [6.02, 4.1, 18.63], [4.01, 4.09, 18.71], [4.03, 2.01, 18.58], [2.02, 2.01, 18.67], [3.83, 10.24, 18.63], [8.18, 0.01, 18.63], [5.96, 8.29, 18.58], [3.91, 8.24, 18.51], [3.98, 6.2, 18.63], [1.91, 6.19, 18.71], [8.63, 10.26, 1.16], [1.37, 0.05, 1.16], [0.46, 2.56, 1.18], [7.7, 5.16, 1.16], [4.09, 0.01, 1.07], [3.18, 2.61, 1.12], [2.3, 5.15, 1.16], [9.54, 7.75, 1.18], [5.88, 2.58, 1.1], [5.0, 5.15, 1.1], [4.12, 7.73, 1.1], [6.82, 7.7, 1.12], [7.71, 9.02, 3.36], [2.28, 9.01, 3.38], [7.72, 1.3, 3.38], [6.81, 3.87, 3.36], [5.0, 9.01, 3.36], [2.29, 1.29, 3.36], [1.36, 3.87, 3.37], [8.64, 6.45, 3.37], [5.0, 1.3, 3.36], [4.1, 3.87, 3.36], [3.19, 6.44, 3.36], [5.9, 6.45, 3.36], [6.82, 7.72, 5.6], [9.54, 7.74, 5.58], [6.81, 0.01, 5.59], [5.9, 2.59, 5.58], [4.1, 7.74, 5.58], [1.37, 0.02, 5.59], [0.46, 2.58, 5.58], [7.72, 5.16, 5.58], [4.09, 0.02, 5.57], [3.19, 2.6, 5.6], [2.28, 5.16, 5.58], [5.0, 5.16, 5.6], [5.9, 6.42, 7.83], [8.65, 6.49, 7.82], [7.7, 9.03, 7.8], [5.04, 1.36, 7.83], [3.1, 6.43, 7.78], [2.27, 9.04, 7.81], [7.74, 1.28, 7.81], [6.89, 3.89, 7.78], [4.97, 8.98, 7.82], [2.3, 1.3, 7.79], [1.34, 3.84, 7.81], [4.09, 3.9, 7.83], [5.73, 4.02, 10.08], [7.81, 5.77, 10.09], [6.28, 8.23, 10.04], [2.22, 4.49, 10.1], [1.64, 7.86, 10.0], [6.41, 0.17, 9.96], [4.26, 6.26, 10.08], [3.6, 10.14, 9.98], [8.38, 2.44, 10.0], [3.73, 2.05, 10.04], [8.1, 4.11, 12.2], [6.04, 4.09, 12.25], [6.09, 2.06, 12.13], [4.03, 2.04, 12.21], [4.09, -0.0, 12.01], [2.03, -0.0, 12.17], [8.01, 8.22, 12.13], [5.98, 8.24, 12.2], [6.01, 6.16, 12.2], [3.96, 6.2, 12.25], [4.0, 4.13, 12.21], [1.96, 4.14, 12.27], [1.99, 2.08, 12.14], [8.15, 2.07, 12.19], [8.18, 0.0, 12.09], [6.15, 0.01, 12.16], [3.9, 8.23, 12.14], [1.85, 8.22, 12.19], [1.9, 6.18, 12.19], [8.04, 6.16, 12.27], [6.04, 4.11, 14.35], [4.0, 4.12, 14.36], [4.04, 2.04, 14.3], [2.0, 2.06, 14.32], [2.04, -0.0, 14.28], [8.18, 0.0, 14.28], [5.96, 8.25, 14.3], [3.91, 8.24, 14.28], [3.96, 6.19, 14.35], [1.91, 6.18, 14.35], [1.96, 4.12, 14.36], [8.09, 4.12, 14.35], [8.14, 2.06, 14.3], [6.09, 2.06, 14.28], [6.14, 0.01, 14.28], [4.09, 0.0, 14.24], [1.86, 8.24, 14.3], [8.0, 8.24, 14.31], [8.04, 6.17, 14.36], [6.0, 6.18, 14.35], [3.99, 4.11, 16.53], [1.95, 4.12, 16.53], [1.99, 2.05, 16.5], [8.14, 2.06, 16.48], [8.18, 0.0, 16.48], [6.14, 0.0, 16.44], [3.9, 8.25, 16.45], [1.86, 8.24, 16.48], [1.9, 6.19, 16.51], [8.05, 6.18, 16.53], [8.1, 4.11, 16.51], [6.05, 4.12, 16.5], [6.1, 2.05, 16.45], [4.04, 2.06, 16.45], [4.09, 0.0, 16.44], [2.04, 0.0, 16.45], [8.01, 8.25, 16.51], [5.96, 8.24, 16.45], [6.01, 6.19, 16.53], [3.95, 6.18, 16.5], [5.58, 10.24, 10.08]], "top_of_the_easiest_route_A": [[7.68, 1.22, 21.23], [2.3, 1.41, 21.02], [1.3, 3.85, 21.28], [8.7, 6.45, 21.28], [5.03, 1.29, 21.18], [4.08, 3.93, 20.91], [3.11, 6.45, 21.2], [2.32, 9.08, 21.23], [6.89, 3.86, 21.2], [5.91, 6.38, 20.91], [4.97, 9.02, 21.18], [7.7, 8.9, 21.02], [1.99, 4.15, 18.68], [8.09, 4.12, 18.71], [8.17, 2.11, 18.73], [6.09, 2.06, 18.51], [6.17, 0.06, 18.63], [4.09, 0.01, 18.45], [1.83, 8.19, 18.73], [7.98, 8.29, 18.67], [8.01, 6.15, 18.68], [5.99, 6.21, 18.71], [6.02, 4.1, 18.63], [4.01, 4.09, 18.71], [4.03, 2.01, 18.58], [2.02, 2.01, 18.67], [3.83, 10.24, 18.63], [8.18, 0.01, 18.63], [5.96, 8.29, 18.58], [3.91, 8.24, 18.51], [3.98, 6.2, 18.63], [1.91, 6.19, 18.71], [8.63, 10.24, 1.16], [1.37, 0.03, 1.16], [0.46, 2.53, 1.17], [7.7, 5.14, 1.15], [4.1, -0.01, 1.07], [3.18, 2.59, 1.11], [2.31, 5.13, 1.15], [9.55, 7.73, 1.17], [5.88, 2.56, 1.1], [5.0, 5.13, 1.1], [4.12, 7.7, 1.1], [6.83, 7.68, 1.11], [7.72, 8.98, 3.35], [2.29, 8.97, 3.37], [7.72, 1.26, 3.37], [6.82, 3.83, 3.36], [5.02, 8.97, 3.35], [2.3, 1.25, 3.35], [1.37, 3.82, 3.37], [8.65, 6.4, 3.36], [5.0, 1.25, 3.36], [4.11, 3.82, 3.36], [3.2, 6.4, 3.36], [5.91, 6.4, 3.36], [6.83, 7.66, 5.59], [9.55, 7.67, 5.57], [6.82, -0.06, 5.6], [5.92, 2.52, 5.58], [4.11, 7.67, 5.57], [1.38, -0.05, 5.58], [0.47, 2.51, 5.57], [7.74, 5.09, 5.57], [4.11, -0.06, 5.57], [3.2, 2.53, 5.6], [2.3, 5.09, 5.56], [5.01, 5.1, 5.59], [5.92, 6.34, 7.82], [8.7, 6.37, 7.78], [7.72, 8.91, 7.81], [5.02, 1.22, 7.86], [3.13, 6.36, 7.76], [2.28, 8.96, 7.81], [7.74, 1.18, 7.79], [6.88, 3.8, 7.76], [4.97, 8.88, 7.82], [2.31, 1.21, 7.78], [1.38, 3.75, 7.8], [4.12, 3.8, 7.82], [5.63, 4.19, 10.11], [7.67, 6.06, 10.1], [6.21, 8.34, 10.08], [2.18, 4.6, 10.06], [1.62, 7.87, 10.03], [6.4, 0.11, 9.98], [4.24, 6.4, 10.09], [3.6, 10.15, 9.98], [8.51, 2.29, 10.0], [3.71, 2.06, 10.01], [8.08, 4.16, 12.18], [6.01, 4.13, 12.24], [6.08, 2.1, 12.09], [4.02, 2.09, 12.2], [4.08, 0.05, 12.08], [2.02, 0.03, 12.18], [7.99, 8.26, 12.17], [5.95, 8.3, 12.23], [5.98, 6.22, 12.22], [3.94, 6.24, 12.27], [3.96, 4.17, 12.21], [1.94, 4.18, 12.24], [1.99, 2.11, 12.15], [8.14, 2.11, 12.17], [8.17, 0.03, 12.12], [6.14, 0.05, 12.18], [3.89, 8.28, 12.17], [1.84, 8.26, 12.2], [1.89, 6.22, 12.19], [8.02, 6.2, 12.27], [6.03, 4.13, 14.34], [3.99, 4.15, 14.36], [4.03, 2.08, 14.3], [1.98, 2.09, 14.32], [2.03, 0.03, 14.29], [8.17, 0.03, 14.29], [5.95, 8.28, 14.31], [3.9, 8.27, 14.3], [3.94, 6.22, 14.36], [1.89, 6.21, 14.36], [1.94, 4.15, 14.36], [8.08, 4.15, 14.34], [8.13, 2.09, 14.29], [6.08, 2.09, 14.27], [6.13, 0.04, 14.28], [4.08, 0.04, 14.25], [1.84, 8.26, 14.31], [7.99, 8.26, 14.33], [8.03, 6.2, 14.36], [5.99, 6.2, 14.36], [3.99, 4.13, 16.53], [1.94, 4.13, 16.53], [1.98, 2.07, 16.51], [8.13, 2.07, 16.48], [8.18, 0.02, 16.49], [6.14, 0.02, 16.44], [3.89, 8.26, 16.46], [1.85, 8.26, 16.49], [1.89, 6.2, 16.52], [8.04, 6.2, 16.53], [8.09, 4.12, 16.51], [6.04, 4.13, 16.49], [6.1, 2.07, 16.46], [4.04, 2.07, 16.45], [4.09, 0.02, 16.44], [2.03, 0.02, 16.45], [8.01, 8.26, 16.51], [5.95, 8.25, 16.46], [6.0, 6.2, 16.53], [3.94, 6.19, 16.5], [7.06, 3.24, 9.5]]}, "run_times": ["search for forms and paths on the learned potential PET-MAD, 17 runs (128 to 151 atoms): 2 to 890 s each on 8 vCPUs (AMD EPYC, Intel Xeon).", "search for forms and paths on the learned potential PET-MAD (151 atoms): 5,908 s on 16 vCPUs (AMD EPYC).", "force constants on the learned potential PET-MAD, from which DFT's optimiser starts, 10 runs (150 to 151 atoms): 37 to 205 s each on 8 vCPUs (AMD EPYC, Intel Xeon).", "r²SCAN relaxations of forms, paths and saddles in the DFT code, 13 runs (150 to 151 atoms): 22 to 158 s each on one H100.", "r²SCAN single point, with a search for lower electronic states, in the DFT code, 10 runs (150 to 151 atoms): 42 to 63 s each on one H100.", "PBEsol stresses of the perfect crystal, for its lattice, in the DFT code (1 atoms): 5 s on 16 vCPUs (AMD EPYC).", "PBEsol single point, with a search for lower electronic states, in the DFT code, 4 runs (150 to 151 atoms): 26 to 27 s each on one H100.", "RPBE stresses of the perfect crystal, for its lattice, in the DFT code (1 atoms): 4 s on 16 vCPUs (AMD EPYC).", "RPBE single point, with a search for lower electronic states, in the DFT code, 4 runs (150 to 151 atoms): 28 to 42 s each on one H100.", "r²SCAN single point, with a search for lower electronic states, in the DFT code, 3 runs (129 to 150 atoms): 32 to 44 s each on one H200.", "PBEsol single point, with a search for lower electronic states, in the DFT code, 4 runs (128 to 150 atoms): 24 to 31 s each on one H200.", "RPBE single point, with a search for lower electronic states, in the DFT code, 4 runs (128 to 150 atoms): 20 to 27 s each on one H200.", "r²SCAN relaxations of forms, paths and saddles in the DFT code, 5 runs (128 to 129 atoms): 92 to 559 s each on 8 vCPUs (AMD EPYC).", "r²SCAN single point, with a search for lower electronic states, in the DFT code, 2 runs (128 atoms): 387 to 476 s each on 16 vCPUs (AMD EPYC).", "PBEsol single point, with a search for lower electronic states, in the DFT code (128 atoms): 217 s on 16 vCPUs (AMD EPYC).", "RPBE single point, with a search for lower electronic states, in the DFT code (128 atoms): 160 s on 16 vCPUs (AMD EPYC)."]}